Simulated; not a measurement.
{"formula": "Ac4Re6O19", "space_group": "I23", "property": "magnetic ground state among collinear orders", "method": {"name": "r²SCAN", "program": "dft", "known_error": "On oxides and halides that come out as metals without a U in our tests, it told rightly whether a magnet has a net moment or is an antiferromagnet in 25 of 44, and gave moments to 32 of 38 that have no magnetic order."}, "notes": ["The moments are spins alone, and a site's is that within a sphere whose radius is about 0.4 of its atom's shortest bond. That holds only a third to three quarters of a 4d or 5d ion's spin.", "A label such as O3 counts that element's sites, in the structure's order.", "The values with spin–orbit coupling rest on a further run, with no atom moved and the spins started along c. All the others leave it out.", "Without a U, r²SCAN can turn an insulating oxide or halide with moments into a metal.", "The magnetic orders were compared without spin–orbit coupling, which is strong on Re, and can change which is lowest.", "r²SCAN can give a metal moments that are too large, or that the real one lacks, and can choose the wrong order."], "caution": "Some of these results are doubtful; see the notes after them.", "values": {"magnetic_order": "antiferromagnetic", "kind_of_order_is_decided_in_this_method": true, "net_moment_μB_per_formula_unit": 0.0, "site_moments_μB": {"Re": [0.45, -0.45], "O3": [0.04, -0.04, 0.01, -0.01]}, "with_spin_orbit": {"sizes_of_spin_moments_μB": {"Re": 0.4}}, "without_it_on_the_same_k_points": {"sizes_of_spin_moments_μB": {"Re": 0.44}}, "list_of_orders": [{"order": "the ground state's order (spins opposed in all of the Re–Re pairs at 2.40 Å, half at 3.60 Å and all at 6.85 Å)", "energy_meV_per_magnetic_atom": -7.5}, {"order": "spins opposed in all of the Re–Re pairs at 2.40 Å, half at 3.60 Å and none at 6.85 Å", "energy_meV_per_magnetic_atom": -4.5}, {"order": "spins opposed in all of the Re–Re pairs at 2.40 Å and all at 6.85 Å (0.4 μB on only 1/3 of the Re)", "energy_meV_per_magnetic_atom": -3.0}, {"order": "no moments", "energy_meV_per_magnetic_atom": 0}]}, "structure": {"cell": {"a": 9.188}, "sites": [["Ac", "8c", 0.1619, 0.1619, 0.1619], ["Re", "12e", 0.3681, 0.5, 0], ["O", "2a", 0, 0, 0], ["O", "12d", 0.3266, 0, 0], ["O", "24f", 0.02, 0.3488, 0.7144]], "relaxed_in": "r²SCAN", "starting_structure": "a guess, made by putting other elements into another crystal's structure, and relaxing or resizing it with learned potentials"}, "ground_state": {"method": "r²SCAN", "program": "dft", "energy_above_hull_meV_per_atom": 0}, "notes_on_the_results": {"notes": ["By their coarse meshes of k-points, the list's energies can be several meV off.", "Spins are opposed in all of the Re–Re pairs at 2.42 Å. The spins form alternating (111) layers, 1.4 Å apart.", "This is the lowest state found from 11 collinear starts. The list's distances and energies, per Re, are from rougher runs with fewer k-points, on the structure relaxed from parallel spins. With the two compared states relaxed and with the full k-points, this state lies 10.3 meV per Re below the state without moments."]}}